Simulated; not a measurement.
{"series": "Pairs of Mn on a site of Ga with a defect on a site of Ga in wurtzite GaN, at the charge +1", "what_changes": "the partner", "about": "These values are gathered from the members' own records, and the series may have further members that aren't given here. A pair of members is compared in the methods that have both. The methods disagree on it if two put it in opposite orders, each by more than any stated margin, and it's otherwise too close to tell if one is within that margin. Signs are counted likewise. A percentage is null where the mean size is within the margin. Agreement between methods doesn't show that they're right.", "quantities": [{"quantity": "the relaxation volume with the Fermi level tied to the conduction band's edge, in Å³", "methods_and_checks": ["Plane-wave PAW DFT, from supercells' stresses, with each method on its own lattice. Against measurements, and as a share of their mean size, HSE06 missed the volumes of 12 dopants in Si, Ge, GaAs and diamond by 20% on average, the pressure shifts of 16 levels in Si, Ge, GaAs and InP by 19%, and the traceless dipoles of 6 defects in Si and diamond by 26%, with every clear sign right. Most of those levels' shifts are largely the band's own. No other host was checked, and so no oxide or nitride."], "members": [{"member": "B on a site of Ga", "HSE06": -7.7, "DD-r²SCAN": -7.1, "r²SCAN": -7.7}, {"member": "Be on a site of Ga", "HSE06": -1.0, "DD-r²SCAN": -0.9, "r²SCAN": -1.4}, {"member": "Ca on a site of Ga", "HSE06": 15.3, "DD-r²SCAN": 15.4, "r²SCAN": 15.2}, {"member": "Cd on a site of Ga", "HSE06": 12.8, "DD-r²SCAN": 12.8, "r²SCAN": 12.7}, {"member": "Ge on a site of Ga", "HSE06": 6.6, "DD-r²SCAN": 6.8, "r²SCAN": 6.5}, {"member": "Mg on a site of Ga", "HSE06": 7.5, "DD-r²SCAN": 7.6, "r²SCAN": 7.4}, {"member": "Si on a site of Ga", "HSE06": 2.4, "DD-r²SCAN": 2.7, "r²SCAN": 2.2}, {"member": "Sn on a site of Ga", "HSE06": 14.1, "DD-r²SCAN": 14.2, "r²SCAN": 14.1}, {"member": "Zn on a site of Ga", "HSE06": 6.4, "DD-r²SCAN": 6.4, "r²SCAN": 5.9}, {"member": "a vacancy of Ga", "HSE06": 7.6, "DD-r²SCAN": 7.4, "r²SCAN": 6.7}], "agreement": {"margin": 0.7, "all methods": {"on_each_member's_sign": {"agree": 10, "disagree": 0}, "on_each_pair's_order": {"agree": 42, "disagree": 0, "too_close_to_tell": 3}}, "DD-r²SCAN against HSE06": {"on_each_member's_sign": {"agree": 10, "disagree": 0}, "on_each_pair's_order": {"agree": 42, "disagree": 0, "too_close_to_tell": 3}, "mean_difference": 0.13, "mean_absolute_difference_as_percent_of_the_mean_size": 2.1, "mean_absolute_difference_in_changes_between_members_as_percent_of_their_mean_size": 2.8}, "r²SCAN against HSE06": {"on_each_member's_sign": {"agree": 10, "disagree": 0}, "on_each_pair's_order": {"agree": 42, "disagree": 0, "too_close_to_tell": 3}, "mean_difference": -0.24, "mean_absolute_difference_as_percent_of_the_mean_size": 2.9, "mean_absolute_difference_in_changes_between_members_as_percent_of_their_mean_size": 3.6}}}]}